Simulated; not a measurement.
{"property": "how strain changes a point defect's energies", "host": "rhombohedral LaAlO3", "formula": "LaAlO3", "defect": "Ge on a site of Al", "symbol": "Ge_Al", "method": "Plane-wave PAW DFT, in a supercell of 160 sites with one k-point away from Γ, Gaussian smearing of 0.01 eV and no symmetry, at 0 K and without vibrations, dispersion or spin–orbit coupling. Each charge starts from its own lowest site, structure and spin, which a search of many sites, rebonded shapes and random moves had found in r²SCAN and HSE06, without strain. HSE06 relaxed the atoms to 0.005 eV/Å without strain, and to 0.01 at each strain of the series. DD-r²SCAN and r²SCAN each moved the atoms again, without strain. Each method has its own lattice and elastic constants, and its cutoff's middle is 510 eV in HSE06, 570 eV in DD-r²SCAN and 570 eV in r²SCAN. DD-r²SCAN is a dielectric-dependent global hybrid on r²SCAN, whose 22.6% of exact exchange is the inverse of r²SCAN's optical permittivity. Each relaxed cell was searched for lower electronic states. A strained one starts from the unstrained structure and magnetic order, so another form may come lower under strain. Dipoles come from the stress less the perfect supercell's, averaged over the defect's own symmetry. Charged formation energies have Kumagai and Oba's correction, with r²SCAN's static permittivity and its slope in the strain. Their dipoles take the band edge's own slope, in place of the program's estimated offset.", "known_error": "Against measurements, and as a share of their mean size, HSE06 missed the volumes of 12 dopants in Si, Ge, GaAs and diamond by 20% on average, the pressure shifts of 16 levels in Si, Ge, GaAs and InP by 19%, and the traceless dipoles of 6 defects in Si and diamond by 26%, with every clear sign right. Most of those levels' shifts are largely the band's own. No other host was checked, and so no oxide or nitride.", "definitions": "Strain and stress are positive in tension. The conventional cell's a lies along x and its b in the plane of x and y, and tensors are listed as xx, yy, zz, yz, xz and xy. The elastic dipole is minus the formation energy's slope in the strain, with the atoms' chemical potentials fixed. The relaxation volume is that energy's slope in the pressure, where 1 Å³ is 6.24 meV/GPa. It's the crystal's change of volume at a fixed number of sites. An atom's listed neighbours are only its nearest, and may leave out bonds that are over about a tenth longer. A charged defect's values depend on where its electrons go, and have the Fermi level tied to the valence band's top unless they name the conduction band. Where a strain splits either edge, dipoles and slopes take its mean, while the series takes the highest valence state and the lowest conduction one. Under biaxial strain the crystal is a film on the named plane with a free face, and under uniaxial stress a bar along the named direction with free sides, both by linear elasticity. The values hold only for the printed form and its copies under the host's symmetry. Any form on an unlike site or along an unlike bond wasn't strained, though it can lie close in energy and have slopes of the other sign.", "notes": ["This host's stress is far from linear in a strain of 1%, so its elastic constants, and the volumes and slopes that rest on them, are rough."], "host_crystal": {"space_group": "R-3c", "a_b_c_Å": {"HSE06": [5.359, 5.359, 13.07], "DD-r²SCAN": [5.341, 5.341, 13.046], "r²SCAN": [5.369, 5.369, 13.111]}, "volume_per_atom_Å3": {"HSE06": 10.83, "DD-r²SCAN": 10.74, "r²SCAN": 10.91}, "bulk_modulus_GPa": {"HSE06": 200, "DD-r²SCAN": 211, "r²SCAN": 200}, "elastic_constants_in_HSE06_GPa": {"C11": 333, "C12": 166, "C13": 95, "C14": 47, "C24": -47, "C33": 425, "C44": 115, "C56": 47, "C66": 83}, "band_gap_eV": {"HSE06": 5.46, "DD-r²SCAN": 6.22, "r²SCAN": 4.39}, "gap_under_pressure_meV_per_GPa": {"HSE06": -9.1, "DD-r²SCAN": -8.3, "r²SCAN": -5.9}, "dipole_to_add_per_unit_charge_for_the_conduction_band_in_HSE06_eV": [-3.9, -3.9, 2.6, 0.0, 0.0, 0.0]}, "states": [{"charge": 1, "net_spin_μB": 0, "structure_in_HSE06": {"point_group_within_0.1_Å": "-3", "in_words": "One Ge has 6 O at 1.88 Å, and lies on a site of Al, which in the perfect crystal has 6 neighbours at a mean 1.90 Å.", "nearest_atoms_Å": ["Ge 0.00 0.00 0.00", "O 1.43 0.58 -1.08", "O 0.21 1.53 1.08", "O 1.22 -0.94 1.08", "O -1.43 -0.58 1.08", "O -1.22 0.94 -1.08", "O -0.21 -1.53 -1.08"]}, "Bader_charges_and_volumes_in_HSE06": "Ge +2.60 e and 5.6 Å³; the perfect host's Al +2.59 e and 3.1 Å³; the perfect host's La +2.19 e and 16.3 Å³; the perfect host's O -1.59 e and 11.6 Å³", "elastic_dipole_eV": {"HSE06": [2.1, 2.1, 1.8, 0.0, 0.0, 0.0], "DD-r²SCAN": [1.9, 1.9, 1.6, 0.0, 0.0, 0.0], "r²SCAN": [2.2, 2.2, 1.9, 0.0, 0.0, 0.0]}, "relaxation_volume_Å3": {"HSE06": 1.6, "DD-r²SCAN": 1.4, "r²SCAN": 1.7}, "relaxation_volume_with_the_Fermi_level_at_the_conduction_band_Å3": {"HSE06": 0.2, "DD-r²SCAN": 0.0, "r²SCAN": 0.7}, "slopes_of_the_formation_energy": {"meV_per_%_of_biaxial_strain": {"(0 0 1)": {"HSE06": -35, "DD-r²SCAN": -31, "r²SCAN": -36}}, "meV_per_%_of_strain_under_uniaxial_stress": {"[1 0 0]": {"HSE06": -8, "DD-r²SCAN": -7, "r²SCAN": -8}}}}], "agreement_of_the_methods": "Each of the defect's volumes and slopes has 3 methods. Of the 4 that aren't close to zero, they agree on every sign, and their range is a median 16% of the largest size.", "series_in_HSE06": {"hydrostatic_pressure": {"volume_change_%": [-1.5, 0.0, 1.5], "pressure_GPa": [3.1, 0.0, -2.89], "band_gap_eV": [5.426, 5.456, 5.486], "charge_+1": {"change_in_formation_energy_meV": [32, 0, -30], "the_same_at_the_conduction_band_meV": [2, 0, -1], "mean_distance_from_Ge_to_its_6_nearest_O_Å": [1.872, 1.881, 1.89]}}, "biaxial_strain_on_(0 0 1)": {"strain_%": [-2.0, -1.0, 0.0, 1.0, 2.0], "stress_GPa": [-9.81, -4.72, 0.0, 4.4, 8.5], "volume_change_per_unit_strain": 1.55, "band_gap_eV": [5.244, 5.36, 5.456, 5.516, 5.526], "rise_of_the_valence_top_beyond_its_mean_slope_meV": [13, 3, 0, 23, 87], "charge_+1": {"change_in_formation_energy_meV": [96, 40, 0, -12, 20], "the_same_at_the_conduction_band_meV": [-117, -56, 0, 48, 90], "mean_distance_from_Ge_to_its_6_nearest_O_Å": [1.863, 1.871, 1.881, 1.891, 1.901]}}, "uniaxial_stress_along_[1 0 0]": {"strain_%": [-1.0, 0.0, 1.0], "stress_GPa": [-2.82, 0.0, 3.0], "volume_change_per_unit_strain": 0.34, "band_gap_eV": [4.99, 5.456, 5.163], "rise_of_the_valence_top_beyond_its_mean_slope_meV": [78, 0, 32], "charge_+1": {"change_in_formation_energy_meV": [84, 0, 24], "the_same_at_the_conduction_band_meV": [-382, 0, -269], "mean_distance_from_Ge_to_its_6_nearest_O_Å": [1.879, 1.881, 1.883]}}}, "run_times": ["HSE06 relaxation and search for lower states of the perfect supercell, in the DFT code (160 atoms): 37 s on one H200.", "HSE06 relaxation and search for lower states, in the DFT code (160 atoms): 56 s on one H100.", "HSE06 relaxations and searches for lower states under strain of the perfect supercell, in the DFT code, 3 runs (160 atoms): 58 to 96 s each on one H200.", "HSE06 relaxations and searches for lower states under strain, in the DFT code (160 atoms): 216 s on one H100.", "DD-r²SCAN relaxation and search for lower states of the perfect supercell, in the DFT code (160 atoms): 49 s on one H200.", "DD-r²SCAN relaxation and search for lower states, in the DFT code (160 atoms): 63 s on one H100.", "r²SCAN relaxation and search for lower states of the perfect supercell, in the DFT code (160 atoms): 339 s on 8 vCPUs (AMD EPYC).", "r²SCAN relaxation and search for lower states, in the DFT code (160 atoms): 219 s on 8 vCPUs (AMD EPYC 9755)."]}